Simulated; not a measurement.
{"formula": "Ba3Ag4Al7", "space_group": "C2/m", "property": "Bader charges", "method": {"name": "r²SCAN, with Bader's analysis of the density", "program": "our DFT code", "known_error": "In our tests on over 100 crystals, our DFT code's and VASP's mean charges of an element differed by 0.01 e in the median, and by about 0.3 e at most, in perchlorates, where our DFT code's match a calculation with all the electrons."}, "notes": ["Sites are numbered by element in the order of the structure's list, and are given only where an element's atoms differ by 0.05 e or more.", "A Bader charge is not an oxidation state: in a salt it's usually smaller, and in an alloy it also counts how the atoms share the space.", "Our own script averages the atoms' charges, and gives any maximum of the density on a bond between two like atoms of a non-metal or metalloid to those atoms.", "Electrons between the atoms, as in an electride, count as an atom's unless the density has a maximum there."], "caution": "The crystal's structure or ground state is in some doubt; see the notes after the results.", "values": {"mean_charges_e": {"Ba": 1.21, "Ag": -1.46, "Al": 0.32}, "charges_of_unlike_sites_e": {"Ag1": -1.68, "Ag2": -1.24, "Al1": -0.06, "Al2": 0.17, "Al3": 0.47, "Al4": 0.5}, "mean_basin_volumes_Å3": {"Ba": 28.1, "Ag": 30.7, "Al": 19.8}}, "structure": {"cell": {"a": 17.414, "b": 4.439, "c": 10.864, "beta": 124.62}, "sites": [["Ba", "2a", 0, 0, 0], ["Ba", "4i", 0.2914, 0, 0.3302], ["Ag", "4i", 0.1217, 0, 0.8295], ["Ag", "4i", 0.3721, 0, 0.7187], ["Al", "2c", 0, 0, 0.5], ["Al", "4i", 0.088, 0, 0.3691], ["Al", "4i", 0.3074, 0, 0.9972], ["Al", "4i", 0.5231, 0, 0.709]], "relaxed_in": "r²SCAN", "starting_structure": "a guess, made by putting other elements into a known structure and scaling its cell"}, "ground_state": {"method": "r²SCAN", "program": "our DFT code", "energy_above_hull_meV_per_atom": 96, "magnetic_order": "none"}, "notes_on_the_results": {"notes": ["The remaining notes are on the crystal's structure and ground state.", "The crystal's relaxation moved far from the starting structure.", "Started from a learned potential's guess instead, DFT relaxes the crystal into another form, with space group C2/m and 24.36 Å³ per atom, which is 10 meV per atom lower, and which the energy above the hull doesn't count."]}, "run_times": {"this_property": ["Our DFT code, r²SCAN single point with Bader charges (14 atoms, 288 k-points): 14 s on 16 vCPUs (AMD EPYC)."]}}